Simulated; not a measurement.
{"formula": "KNaCmTaO5", "space_group": "P4/nmm", "property": "orbital make-up of the electronic states", "method": {"name": "r²SCAN, with Löwdin's projections of the states", "program": "our DFT code", "known_error": "In our tests on 61 crystals, our DFT code and VASP agreed within 0.05 eV on a centre and 1 point on a share nine times in ten, but another choice of orbitals often changes a share by 10 to 60% of itself, and typically moves a centre by 0.1 eV, or by 0.3 for an early metal's d and 0.7 for a metal's p."}, "notes": ["Our DFT code projects the states on free atoms' orbitals, made orthogonal by Löwdin's method, and our own script averages over energy, so counts and shares are approximate.", "A shell's centre is the mean energy of the middle 80% of its filled states, over all its element's atoms, and its marks are the means around their 10% and 90% points. Its count includes its share of the bonds, so a formally empty shell has one too.", "What a shell has below the lowest energy that is counted, as in the 2s bands of N, O and F, is left out, so its count can be short.", "Energies are from the valence-band top, and states are counted down to −12 eV, or −17 for K 3p. A shell may have gaps between its marks, so its centre is a mean and needn't be a level. Weight in a distant band can pull a mark far out, and the centre too.", "In reality the 5f states of Cm are much changed by spin–orbit coupling and by correlation, which are left out, so their figures are only a rough guide.", "The shares of the highest filled and the lowest empty state are means over any states that are degenerate with them. Those within 0.3 eV can differ, since a flatter band nearby can outweigh that state.", "The rest of the states lies in shells that aren't named, such as most elements' outer s, or in no orbital, as between the atoms. Most metals' empty p shells aren't projected on, so their neighbours' counts and shares take in part of that weight.", "The d shell of Cm is wide enough to take in part of the neighbours' states, so its weight in the filled states can be too high.", "These states are calculated without spin–orbit coupling, which would split Ta 5d.", "The remaining notes are on the crystal's structure and ground state.", "Nearly all the compounds of Cm from which the hull is built are copies of like elements' compounds, so a missing competing phase is likelier than usual.", "In a wide-gap oxide of Ti, V, Nb, Ta, Mo or W, the gap in r²SCAN is typically 0 to 15% below the measured edge of absorption, by our tests.", "With spin–orbit coupling a gap in r²SCAN is usually too narrow, so it needn't be nearer the real one than the gap without.", "r²SCAN can choose the wrong magnetic order, or give one to a crystal that really has none."], "values": {"filled_shells": {"K 3p": {"electrons_per_atom": 6.0, "centre_eV": -13.78, "lower_mark_eV": -13.9, "upper_mark_eV": -13.7}, "Cm 6d": {"electrons_per_atom": 1.1, "centre_eV": -3.8, "lower_mark_eV": -4.9, "upper_mark_eV": -2.1}, "Cm 5f": {"electrons_per_atom": 7.1, "centre_eV": -1.26, "lower_mark_eV": -2.6, "upper_mark_eV": -0.6}, "Ta 5d": {"electrons_per_atom": 2.5, "centre_eV": -4.46, "lower_mark_eV": -5.0, "upper_mark_eV": -3.7}, "O 2p": {"electrons_per_atom": 4.9, "centre_eV": -3.17, "lower_mark_eV": -4.7, "upper_mark_eV": -1.6}}, "shares_within_0.3_eV_of_the_valence_band_top_percent": {"Cm 5f": 58, "O 2p": 39, "Cm 6d": 1, "Ta 5d": 1, "the rest": 2}, "shares_within_0.3_eV_of_the_conduction_band_bottom_percent": {"Cm 6d": 35, "Ta 5d": 16, "O 2p": 13, "Cm 5f": 9, "the rest": 27}, "shares_of_the_highest_filled_state_percent": {"Cm 5f": 52, "O 2p": 47, "the rest": 1}, "shares_of_the_lowest_empty_state_percent": {"Cm 6d": 43, "Ta 5d": 18, "O 2p": 13, "Cm 5f": 4, "the rest": 22}}, "structure": {"origin_choice": 2, "cell": {"a": 5.725, "c": 8.227}, "sites": [["K", "2a", 0.75, 0.25, 0], ["Na", "2c", 0.25, 0.25, 0.2418], ["Cm", "2b", 0.75, 0.25, 0.5], ["Ta", "2c", 0.25, 0.25, 0.7423], ["O", "2c", 0.25, 0.25, 0.966], ["O", "8j", 0.0195, 0.0195, 0.6716]], "relaxed_in": "r²SCAN", "starting_structure": "a guess, made by putting other elements into another crystal's structure, with its cell estimated from like compounds, by learned potentials and a fit to DFT's volumes"}, "ground_state": {"method": "r²SCAN", "program": "our DFT code", "energy_above_hull_meV_per_atom": 0, "magnetic_order": "antiferromagnetic"}, "notes_on_the_results": {"notes": ["The highest energy at which K 3p holds most of the states is −13.67 eV, and the next band begins 8.15 eV above that."]}, "run_times": {"this_property": ["Our DFT code, r²SCAN single point with density of states (18 atoms, 75 k-points, 700-point k-mesh for the density of states, spin-polarised): 1.8 min on 16 vCPUs (Intel Xeon)."]}}